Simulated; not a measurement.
{"material": "P6₃/mcm Y₅Ge₃(10-10) on R-3c AlF₃(11-20)", "family": "metals on semiconductors and insulators", "design": {"substrate": "AlF3", "film": "Y5Ge3", "fit": 1}, "method": "One abrupt interface between two stoichiometric slabs in vacuum, at 0 K, with the film strained to the substrate. Indices are on the axes of each space group's standard setting. Each crystal was relaxed beforehand in r²SCAN+rVV10 in VASP. The learned potential PET-MAD ranked its faces and endings, and with D3 chose the arrangement, and but for magnetic metals and some other magnets set the film's thinning and inner displacements and each slab's far face, which DFT holds as they are. r²SCAN+rVV10 in our DFT code (PAW, 480 eV, dipole correction) relaxed up to 6 Å on each side of the interface, and the same atoms of each slab alone, for up to three pairs of endings. The values are those of the pair with the highest work of separation less the cost of its two cuts, which is the potential's less what the bare slabs gain in DFT. Band edges are those of the unstrained bulk crystals in HSE06, plus any spin–orbit shift from r²SCAN in VASP, lined up by the atoms' potentials in each slab's middle, and followed to the interface along any field there.", "check_against_measurements": {"summary": "The barriers were compared with published measurements on 249 pairs, whatever face was measured and with a pair's two barriers related by its measured gap, and were 0.45 eV off for electrons and 0.53 for holes (root mean square), with the largest misses on wide gaps. Their differences between two substrates under one metal beat predicting none, though for electrons only narrowly without the gaps of over 5 eV, but those between two metals on one substrate didn't: they were 0.44 eV off against 0.38, though 70% of those measured at 0.2 eV or more had the right sign. The works were compared with those of 62 pairs, mostly from liquid drops on ceramics or glass and then raised by 28% (the median by which the solid metals' calculated surface energies exceed their liquids' measured surface tensions), and were 0.76 J/m² too high on average, most of all on nitrides, SiC and diamond, and their differences were worse than predicting none (1.04 against 0.54 J/m²). The dipole is unchecked. Where two metals' barriers were calculated to differ by 0.65 eV or more, the measured difference was typically a third of that, so a ranking of metals is the calculation's, and may not hold in real contacts. The 25 electron barriers that were calculated at 0.6 eV or less, with 1.5 eV or more for holes, were 0.5 eV too low on average. About a fifth of the library was added after this comparison: most of its magnets, ordered alloys and semimetals, every crystal of over 24 atoms, and those with Pr, Nd or a noble gas. Eleven electron barriers with those metals, seven of them Cr's, were then 0.77 eV off, or 0.43 without Cr on BN, which was 2.2 eV too low. Three more were stopped unfinished.", "properties": {"electron barrier": {"bar": "missed, with an error in a change of substrate of 0.63 eV, against a bar of 0.40 and 1.31 for predicting no change", "least_change_taken_as_resolved": "0.65 eV"}, "hole barrier": {"bar": "missed, with an error in a change of substrate of 0.80 eV, against a bar of 0.40 and 1.71 for predicting no change", "least_change_taken_as_resolved": "0.8 eV"}}, "failed": {"a barrier's change between two metals on one substrate": "an error of 0.44 eV, against a bar of 0.40 and 0.38 for predicting no change", "work of separation": "an error in a change of 1.04 J/m², against a bar of 0.45 and 0.54 for predicting no change"}}, "warnings": ["Nothing tests whether the two crystals would react, or whether this interface could be grown. Other faces, endings or oxygen contents can give very different values."], "caution": "Some of these results are doubtful; see the notes after them.", "substrate": {"formula": "AlF3", "space_group": "R-3c", "lattice_lengths_A": [4.795, 4.795, 12.48], "face": "(11-20)", "cells_in_the_ending": 1, "outer_planes_before_relaxing": "F₂, F at 0.5 Å, Al₂ at 1.0 Å, F at 1.4 Å", "hse06_gap_eV": 10.75, "r2scan_rvv10_gap_without_spin_orbit_coupling_eV": 9.22, "spin_orbit_coupling_included": false, "bare_ionisation_energy_eV": 13.95, "bare_electron_affinity_eV": 3.21}, "film": {"formula": "Y5Ge3", "space_group": "P6_3/mcm", "lattice_lengths_A": [8.473, 8.473, 6.415], "face": "(10-10)", "cells_in_the_ending": 1, "outer_planes_before_relaxing": "Y₂, Y₂ at 0.7 Å, Ge₂ at 1.1 Å, Ge₂ at 2.7 Å", "note": "The lattice lengths are the unstrained crystal's, and the bare levels the strained film's.", "bare_work_function_eV": 3.0}, "fit": "2 cells of Y₅Ge₃(10-10) on 3 of AlF₃(11-20), with [1-210] along [1-100], in 103.6 Å² and 256 atoms; the film is strained by −2.0% and −2.7% in the plane and +1.3% along its normal", "values": {"electron_barrier_eV": 2.42, "hole_barrier_eV": 8.32, "work_of_separation_J_per_m2": 1.44, "shortest_distance_across_A": 2.19, "interface_dipole_eV": -2.63}, "standard_errors": {}, "definitions": {"electron_barrier_eV": "The substrate's conduction edge less the Fermi level.", "hole_barrier_eV": "The Fermi level less the substrate's valence edge.", "work_of_separation_J_per_m2": "The energy to part the interface into two relaxed slabs, with the film still strained.", "shortest_distance_across_A": "The shortest distance between an atom of the substrate and one of the film.", "interface_dipole_eV": "How far joining raises the film's levels against the substrate's, from where a common vacuum level puts them."}, "search": ["the learned potential PET-MAD, with D3's dispersion, relaxed 30 placings of 3 pairs of endings, and has a work of separation of 1.52 J/m² for this one", "AlF₃ ends, before relaxing and in one cell of its face, in F₂, F at 0.5 Å, Al₂ at 1.0 Å, F at 1.4 Å", "Y₅Ge₃ ends, before relaxing and in one cell of its face, in Y₂, Y₂ at 0.7 Å, Ge₂ at 1.1 Å, Ge₂ at 2.7 Å"], "other_endings": ["in the same DFT with Y₅Ge₃ ending in Y₂Ge₂, Y₂ at 1.8 Å, Y₂ at 2.4 Å, Ge₂ at 2.9 Å, which ranks 0.34 J/m² behind: electron barrier 2.95 eV, hole barrier 7.79 eV, dipole −3.16 eV and work of separation 1.10 J/m² (its joined cell's furthest atom, of F, moved 1.72 Å; less sure, for a rearranged joined cell)", "in the same DFT with Y₅Ge₃ ending in Ge₂, Y₂ at 0.4 Å, Y₂ at 1.1 Å, Y₂Ge₂ at 2.9 Å, which ranks 0.35 J/m² behind: electron barrier 2.74 eV, hole barrier 8.01 eV, dipole −1.62 eV and work of separation 1.05 J/m² (its joined cell's furthest atom, of F, moved 2.95 Å; less sure, for a rearranged joined cell)"], "bonding": "shortest distance across 2.19 Å (Y–F, the film's atom first); contacts within 1.17 times their covalent radii and 0.7 Å of both atoms' shortest: Y–F 12.5 per nm² at 2.19–2.78 Å", "structure": {"cell_A": [[-4.601, 6.914, 0.0], [-10.389, -6.914, 0.0], [0.0, 0.0, 48.0]], "symbols": "F F F Al Al F F F F F F Al Al F F F F F F Al Al F F F F F F Al Al F F F F F F Al Al F F F F F F Al Al F F F F F F Al Al F F F F F F Al Al F F F F F F Al Al F F F F F F Al Al F F F F F F Al Al F F F F F F Al Al F F F F F F Al Al F F F F F F Al Al F F F F F F Al Al F F F F F F Al Al F F F F F F Al Al F F F F F F Al Al F F F F F F Al Al F F F F F F Al Al F F F F F F Al Al F F F F F F Al Al F F F F F F Al Al F F F F F F Al Al F F F Y Y Ge Ge Y Y Y Y Ge Ge Ge Ge Y Y Y Y Y Y Ge Ge Y Y Y Y Ge Ge Ge Ge Y Y Y Y Y Y Ge Ge Y Y Y Y Ge Ge Ge Ge Y Y Y Y Y Y Ge Ge Y Y Y Y Ge Ge Ge Ge Y Y Y Y", "substrate_atoms": 192, "positions_from_the_learned_potential_A": [[-6.76, 2.94, 7.04], [-8.38, 0.5, 7.22], [-7.17, 5.19, 8.08], [-7.54, 0.02, 8.56], [-7.26, 3.44, 8.52], [-7.35, 1.73, 9.16], [-8.81, 3.76, 9.34], [-0.97, -0.3, 9.34], [-3.54, -0.38, 9.96], [-6.23, 3.81, 9.9], [-4.88, 1.72, 10.4], [-4.78, 3.45, 10.86], [-5.02, 0.0, 10.87], [-4.71, 5.18, 11.34], [-6.51, 0.34, 11.8], [-8.29, 3.12, 11.81], [-5.8, 3.11, 12.31], [-9.0, 0.34, 12.33], [-2.6, -1.73, 12.79], [-7.5, 0.0, 13.27], [-7.3, 3.46, 13.27], [-7.4, 1.73, 13.76], [-8.78, 3.81, 14.23], [-1.02, -0.35, 14.23], [-3.52, -0.35, 14.72], [-6.28, 3.81, 14.72], [-4.9, 1.73, 15.19], [-4.8, 3.46, 15.67], [-5.0, 0.0, 15.67], [-4.7, 5.19, 16.16], [-6.48, 0.35, 16.63], [-8.31, 3.11, 16.63], [-5.82, 3.11, 17.11], [-8.98, 0.35, 17.11], [-2.6, -1.73, 17.59], [-7.5, 0.0, 18.07], [-7.3, 3.46, 18.07], [-7.4, 1.73, 18.55], [-8.78, 3.81, 19.03], [-1.02, -0.35, 19.03], [-3.52, -0.35, 19.51], [-6.28, 3.81, 19.51], [-4.9, 1.73, 19.98], [-4.8, 3.46, 20.47], [-5.0, 0.0, 20.47], [-4.72, 5.19, 20.98], [-6.46, 0.37, 21.47], [-8.36, 3.09, 21.55], [-5.83, 3.11, 21.94], [-8.99, 0.37, 21.94], [-2.67, -1.75, 22.37], [-7.5, -0.01, 22.84], [-7.28, 3.45, 22.93], [-7.35, 1.69, 23.45], [-8.7, 3.83, 24.11], [-1.03, -0.51, 23.64], [-3.43, -0.32, 24.23], [-6.23, 3.78, 24.39], [-4.71, 1.71, 25.01], [-5.38, -3.52, 25.32], [-9.89, -0.05, 25.25], [-3.91, -1.02, 26.37], [-5.99, 0.22, 26.59], [-8.82, 0.38, 26.6], [-12.16, -3.97, 7.04], [-3.38, 0.5, 7.22], [-12.56, -1.72, 8.08], [-2.55, 0.02, 8.56], [-12.66, -3.47, 8.52], [-2.35, 1.73, 9.16], [-3.82, 3.76, 9.34], [-10.96, -0.3, 9.34], [-13.53, -0.38, 9.96], [-11.62, -3.1, 9.9], [-10.27, -5.19, 10.4], [-10.17, -3.47, 10.86], [-0.02, 0.0, 10.87], [-10.1, -1.73, 11.34], [-1.51, 0.34, 11.8], [-3.29, 3.12, 11.81], [-11.2, -3.8, 12.31], [-4.01, 0.34, 12.33], [-12.59, -1.73, 12.79], [-2.5, 0.0, 13.27], [-12.69, -3.46, 13.27], [-2.4, 1.73, 13.76], [-3.78, 3.81, 14.23], [-11.01, -0.35, 14.23], [-13.51, -0.35, 14.72], [-11.67, -3.11, 14.72], [-10.29, -5.19, 15.19], [-10.19, -3.46, 15.67], [-10.39, -6.91, 15.67], [-10.09, -1.73, 16.16], [-1.48, 0.35, 16.63], [-3.32, 3.11, 16.63], [-11.21, -3.81, 17.11], [-3.98, 0.35, 17.11], [-12.59, -1.73, 17.59], [-2.5, 0.0, 18.07], [-12.69, -3.46, 18.07], [-2.4, 1.73, 18.55], [-3.78, 3.81, 19.03], [-11.01, -0.35, 19.03], [-13.51, -0.35, 19.51], [-11.67, -3.11, 19.51], [-10.29, -5.19, 19.98], [-10.19, -3.46, 20.47], [-10.39, -6.91, 20.47], [-10.09, -1.73, 20.99], [-1.52, 0.39, 21.35], [-3.34, 3.11, 21.48], [-11.22, -3.79, 21.94], [-4.03, 0.4, 21.93], [-12.61, -1.72, 22.45], [-2.52, 0.01, 22.73], [-2.31, 3.46, 22.91], [-2.36, 1.7, 23.36], [-3.78, 3.8, 23.93], [-10.98, -0.39, 23.88], [-13.41, -0.31, 24.43], [-11.65, -3.07, 24.34], [-10.36, -5.23, 24.53], [-4.75, 3.49, 25.5], [-4.84, 0.02, 25.21], [-4.64, 5.34, 25.79], [-1.21, 0.41, 26.25], [-3.13, 3.34, 26.29], [-7.16, -3.97, 7.04], [-13.38, 0.5, 7.22], [-7.56, -1.72, 8.08], [-12.54, 0.02, 8.56], [-7.66, -3.47, 8.52], [-12.35, 1.73, 9.16], [-9.21, -3.16, 9.34], [-5.96, -0.3, 9.34], [-8.53, -0.38, 9.96], [-6.62, -3.1, 9.9], [-9.88, 1.72, 10.4], [-9.77, 3.45, 10.86], [-10.02, 0.0, 10.87], [-5.1, -1.73, 11.34], [-11.51, 0.34, 11.8], [-8.68, -3.79, 11.81], [-6.2, -3.8, 12.31], [-14.0, 0.34, 12.33], [-7.59, -1.73, 12.79], [-12.49, 0.0, 13.27], [-7.69, -3.46, 13.27], [-7.79, -5.19, 13.76], [-9.17, -3.11, 14.23], [-6.01, -0.35, 14.23], [-8.51, -0.35, 14.72], [-6.68, -3.11, 14.72], [-9.9, 1.73, 15.19], [-5.19, -3.46, 15.67], [-9.99, 0.0, 15.67], [-5.1, -1.73, 16.16], [-11.48, 0.35, 16.63], [-8.71, -3.81, 16.63], [-6.21, -3.81, 17.11], [-13.97, 0.35, 17.11], [-7.59, -1.73, 17.59], [-12.49, 0.0, 18.07], [-7.69, -3.46, 18.07], [-7.79, -5.19, 18.55], [-9.17, -3.11, 19.03], [-6.01, -0.35, 19.03], [-8.51, -0.35, 19.51], [-6.68, -3.11, 19.51], [-9.9, 1.73, 19.98], [-5.19, -3.46, 20.47], [-9.99, 0.0, 20.47], [-5.1, -1.73, 20.99], [-11.46, 0.36, 21.45], [-8.73, -3.85, 21.44], [-6.22, -3.82, 21.92], [-13.99, 0.34, 21.98], [-7.59, -1.72, 22.35], [-12.45, 0.01, 22.87], [-7.72, -3.46, 22.83], [-12.36, 1.73, 23.39], [-9.14, -3.13, 23.89], [-5.99, -0.41, 23.97], [-8.45, -0.41, 24.29], [-6.7, -3.03, 24.25], [-9.94, 1.68, 24.77], [-10.21, -3.54, 25.33], [-0.05, -0.01, 24.94], [-9.9, -1.76, 25.87], [-11.26, 0.17, 26.45], [-8.75, -4.45, 26.19], [-3.59, 1.37, 40.96], [-8.21, 2.64, 40.95], [-5.15, 3.71, 40.75], [-6.64, 0.3, 40.76], [-6.34, 5.49, 39.04], [-5.45, -1.47, 39.04], [-5.89, 2.0, 38.35], [-3.3, 3.74, 38.34], [-8.59, 3.25, 38.05], [-3.19, 0.76, 38.05], [-5.51, 4.23, 36.33], [-6.29, -0.22, 36.33], [-3.6, -1.45, 35.93], [-1.0, 0.28, 35.93], [-7.76, 1.99, 35.25], [-4.04, 2.03, 35.25], [-5.71, 4.55, 33.44], [-6.08, -0.53, 33.44], [-2.79, 0.15, 33.44], [-9.01, 3.86, 33.44], [-3.99, 2.11, 31.67], [-7.62, 2.0, 31.71], [-3.67, -1.35, 31.0], [-0.94, 0.18, 30.95], [-6.36, -0.3, 30.52], [-5.6, 4.18, 30.48], [-3.17, 0.81, 29.07], [-8.38, 3.3, 29.07], [-5.85, 1.9, 28.48], [-3.4, 3.82, 28.42], [-5.52, -1.69, 27.96], [-6.51, 5.42, 27.79], [-8.78, -2.09, 40.96], [-13.41, -0.82, 40.95], [-10.35, 0.25, 40.75], [-11.84, -3.16, 40.76], [-11.53, 2.03, 39.04], [-10.65, -4.93, 39.04], [-11.09, -1.45, 38.35], [-8.49, 0.28, 38.34], [-13.79, -0.21, 38.05], [-8.39, -2.69, 38.05], [-10.7, 0.77, 36.33], [-11.48, -3.68, 36.33], [-8.79, -4.91, 35.93], [-6.2, -3.18, 35.93], [-12.95, -1.47, 35.25], [-9.23, -1.43, 35.25], [-10.9, 1.09, 33.44], [-11.28, -3.99, 33.44], [-7.98, -3.3, 33.44], [-14.2, 0.4, 33.44], [-9.26, -1.39, 31.67], [-12.9, -1.44, 31.63], [-8.86, -4.81, 30.96], [-6.1, -3.34, 30.96], [-11.56, -3.7, 30.51], [-10.92, 0.65, 30.43], [-8.29, -2.56, 29.07], [-13.7, -0.17, 28.94], [-10.96, -1.58, 28.23], [-8.59, 0.43, 28.78], [-10.87, -5.05, 27.95], [-11.82, 2.06, 27.76]], "relaxed_positions_A": [[-6.76, 2.94, 7.04], [-8.38, 0.5, 7.22], [-7.17, 5.19, 8.08], [-7.54, 0.02, 8.56], [-7.26, 3.44, 8.52], [-7.35, 1.73, 9.16], [-8.81, 3.76, 9.34], [-0.97, -0.3, 9.34], [-3.54, -0.38, 9.96], [-6.23, 3.81, 9.9], [-4.88, 1.72, 10.4], [-4.78, 3.45, 10.86], [-5.02, 0.0, 10.87], [-4.71, 5.18, 11.34], [-6.51, 0.34, 11.8], [-8.29, 3.12, 11.81], [-5.8, 3.11, 12.31], [-9.0, 0.34, 12.33], [-2.6, -1.73, 12.79], [-7.5, 0.0, 13.27], [-7.3, 3.46, 13.27], [-7.4, 1.73, 13.76], [-8.78, 3.81, 14.23], [-1.02, -0.35, 14.23], [-3.52, -0.35, 14.72], [-6.28, 3.81, 14.72], [-4.9, 1.73, 15.19], [-4.8, 3.46, 15.67], [-5.0, 0.0, 15.67], [-4.7, 5.19, 16.16], [-6.48, 0.35, 16.63], [-8.31, 3.11, 16.63], [-5.82, 3.11, 17.11], [-8.98, 0.35, 17.11], [-2.6, -1.73, 17.59], [-7.5, 0.0, 18.07], [-7.3, 3.46, 18.07], [-7.4, 1.73, 18.55], [-8.78, 3.81, 19.03], [-1.02, -0.35, 19.03], [-3.52, -0.35, 19.51], [-6.28, 3.81, 19.51], [-4.9, 1.73, 19.98], [-4.8, 3.46, 20.47], [-5.0, 0.0, 20.47], [-4.72, 5.19, 20.96], [-6.45, 0.35, 21.46], [-8.36, 3.09, 21.5], [-5.83, 3.1, 21.91], [-8.96, 0.38, 21.89], [-2.63, -1.75, 22.35], [-7.49, -0.0, 22.86], [-7.28, 3.45, 22.93], [-7.36, 1.71, 23.4], [-8.7, 3.81, 24.02], [-1.02, -0.45, 23.68], [-3.5, -0.37, 24.18], [-6.21, 3.73, 24.36], [-4.68, 1.68, 24.98], [-5.37, -3.41, 25.32], [-9.9, 0.02, 25.3], [-3.9, -0.96, 26.4], [-6.03, 0.23, 26.56], [-8.75, 0.44, 26.58], [-12.16, -3.97, 7.04], [-3.38, 0.5, 7.22], [-12.56, -1.72, 8.08], [-2.55, 0.02, 8.56], [-12.66, -3.47, 8.52], [-2.35, 1.73, 9.16], [-3.82, 3.76, 9.34], [-10.96, -0.3, 9.34], [-13.53, -0.38, 9.96], [-11.62, -3.1, 9.9], [-10.27, -5.19, 10.4], [-10.17, -3.47, 10.86], [-0.02, 0.0, 10.87], [-10.1, -1.73, 11.34], [-1.51, 0.34, 11.8], [-3.29, 3.12, 11.81], [-11.2, -3.8, 12.31], [-4.01, 0.34, 12.33], [-12.59, -1.73, 12.79], [-2.5, 0.0, 13.27], [-12.69, -3.46, 13.27], [-2.4, 1.73, 13.76], [-3.78, 3.81, 14.23], [-11.01, -0.35, 14.23], [-13.51, -0.35, 14.72], [-11.67, -3.11, 14.72], [-10.29, -5.19, 15.19], [-10.19, -3.46, 15.67], [-10.39, -6.91, 15.67], [-10.09, -1.73, 16.16], [-1.48, 0.35, 16.63], [-3.32, 3.11, 16.63], [-11.21, -3.81, 17.11], [-3.98, 0.35, 17.11], [-12.59, -1.73, 17.59], [-2.5, 0.0, 18.07], [-12.69, -3.46, 18.07], [-2.4, 1.73, 18.55], [-3.78, 3.81, 19.03], [-11.01, -0.35, 19.03], [-13.51, -0.35, 19.51], [-11.67, -3.11, 19.51], [-10.29, -5.19, 19.98], [-10.19, -3.46, 20.47], [-10.39, -6.91, 20.47], [-10.07, -1.73, 20.95], [-1.5, 0.37, 21.36], [-3.34, 3.12, 21.49], [-11.24, -3.8, 21.9], [-4.0, 0.38, 21.89], [-12.61, -1.72, 22.46], [-2.5, -0.0, 22.76], [-2.29, 3.46, 22.96], [-2.38, 1.69, 23.35], [-3.77, 3.77, 23.96], [-11.02, -0.32, 23.92], [-13.44, -0.34, 24.4], [-11.62, -3.11, 24.35], [-10.3, -5.25, 24.59], [-4.77, 3.44, 25.54], [-4.87, -0.01, 25.24], [-4.7, 5.31, 25.77], [-1.33, 0.38, 26.22], [-3.16, 3.31, 26.34], [-7.16, -3.97, 7.04], [-13.38, 0.5, 7.22], [-7.56, -1.72, 8.08], [-12.54, 0.02, 8.56], [-7.66, -3.47, 8.52], [-12.35, 1.73, 9.16], [-9.21, -3.16, 9.34], [-5.96, -0.3, 9.34], [-8.53, -0.38, 9.96], [-6.62, -3.1, 9.9], [-9.88, 1.72, 10.4], [-9.77, 3.45, 10.86], [-10.02, 0.0, 10.87], [-5.1, -1.73, 11.34], [-11.51, 0.34, 11.8], [-8.68, -3.79, 11.81], [-6.2, -3.8, 12.31], [-14.0, 0.34, 12.33], [-7.59, -1.73, 12.79], [-12.49, 0.0, 13.27], [-7.69, -3.46, 13.27], [-7.79, -5.19, 13.76], [-9.17, -3.11, 14.23], [-6.01, -0.35, 14.23], [-8.51, -0.35, 14.72], [-6.68, -3.11, 14.72], [-9.9, 1.73, 15.19], [-5.19, -3.46, 15.67], [-9.99, 0.0, 15.67], [-5.1, -1.73, 16.16], [-11.48, 0.35, 16.63], [-8.71, -3.81, 16.63], [-6.21, -3.81, 17.11], [-13.97, 0.35, 17.11], [-7.59, -1.73, 17.59], [-12.49, 0.0, 18.07], [-7.69, -3.46, 18.07], [-7.79, -5.19, 18.55], [-9.17, -3.11, 19.03], [-6.01, -0.35, 19.03], [-8.51, -0.35, 19.51], [-6.68, -3.11, 19.51], [-9.9, 1.73, 19.98], [-5.19, -3.46, 20.47], [-9.99, 0.0, 20.47], [-5.11, -1.72, 20.96], [-11.46, 0.33, 21.45], [-8.73, -3.83, 21.41], [-6.25, -3.8, 21.88], [-13.99, 0.33, 21.95], [-7.59, -1.71, 22.33], [-12.47, 0.0, 22.9], [-7.75, -3.45, 22.85], [-12.4, 1.73, 23.33], [-9.18, -3.08, 23.85], [-6.01, -0.38, 23.95], [-8.51, -0.35, 24.26], [-6.68, -3.04, 24.19], [-9.97, 1.76, 24.84], [-10.11, -3.55, 25.44], [-0.06, 0.0, 25.04], [-9.91, -1.69, 25.84], [-11.24, 0.23, 26.52], [-8.42, -4.24, 25.92], [-3.76, 1.35, 40.98], [-8.39, 2.62, 40.97], [-5.32, 3.69, 40.77], [-6.81, 0.28, 40.78], [-6.51, 5.47, 39.07], [-5.62, -1.49, 39.07], [-6.06, 1.99, 38.38], [-3.47, 3.72, 38.36], [-8.76, 3.23, 38.07], [-3.37, 0.75, 38.07], [-5.68, 4.22, 36.35], [-6.46, -0.23, 36.35], [-3.77, -1.47, 35.95], [-1.17, 0.26, 35.95], [-7.93, 1.97, 35.27], [-4.21, 2.01, 35.27], [-5.88, 4.53, 33.46], [-6.26, -0.55, 33.46], [-2.96, 0.14, 33.46], [-9.18, 3.84, 33.46], [-4.15, 2.07, 31.67], [-7.82, 2.0, 31.71], [-3.83, -1.38, 31.03], [-1.13, 0.18, 30.97], [-6.54, -0.32, 30.54], [-5.76, 4.16, 30.52], [-3.36, 0.74, 29.07], [-8.6, 3.29, 29.03], [-5.99, 1.89, 28.5], [-3.53, 3.8, 28.5], [-5.63, -1.65, 27.96], [-6.6, 5.43, 27.79], [-8.96, -2.1, 40.98], [-13.58, -0.83, 40.97], [-10.52, 0.23, 40.77], [-12.01, -3.18, 40.78], [-11.7, 2.01, 39.07], [-10.82, -4.95, 39.07], [-11.26, -1.47, 38.38], [-8.66, 0.26, 38.36], [-13.96, -0.23, 38.07], [-8.56, -2.71, 38.07], [-10.87, 0.76, 36.35], [-11.65, -3.69, 36.35], [-8.96, -4.92, 35.95], [-6.37, -3.2, 35.95], [-13.12, -1.49, 35.27], [-9.4, -1.45, 35.27], [-11.07, 1.07, 33.46], [-11.45, -4.01, 33.46], [-8.15, -3.32, 33.46], [-14.37, 0.39, 33.46], [-9.4, -1.43, 31.69], [-13.08, -1.43, 31.63], [-9.05, -4.82, 30.96], [-6.27, -3.36, 30.98], [-11.72, -3.68, 30.55], [-11.06, 0.64, 30.5], [-8.42, -2.58, 29.07], [-13.92, -0.17, 28.84], [-11.05, -1.69, 28.22], [-8.79, 0.42, 28.77], [-11.14, -5.05, 27.98], [-12.01, 2.03, 27.78]], "largest_force_eV_per_A": 0.161}, "notes_on_the_results": {"known_limit": "The crystals have begun to react or mix, which the values include, where atoms have lost at least half of their shortest bonds to their own crystal and are bonded to the other: 1 F of AlF₃ (from Al to Y). Against measurements of liquid metals on crystals with a gap, this method's works of separation did worse than predicting no change. They are those of ideal, clean faces, and can be many times the measured ones, above all on diamond, SiC and nitrides. Our DFT code often warns that a k-mesh, which is shifted off Γ, lacks the crystal's symmetry. For 107 bulk crystals with that warning, the HSE06 gaps were within 0.1 eV of VASP's. Its effect on the slabs is untested.", "warnings": ["The joined cell has rearranged, moving an atom of F in AlF₃ by 2.7 Å, and another search could end elsewhere."]}, "run_times": ["structure search with the learned potential PET-MAD and D3 (256 atoms): 1,512 s on 16 vCPUs (AMD EPYC).", "r²SCAN+rVV10 potentials and edges of a bulk crystal in our DFT code (8 atoms): 9 s on 16 vCPUs (AMD EPYC).", "HSE06 band edges of a bulk crystal in our DFT code (8 atoms): 10 s on 16 vCPUs (Intel Xeon).", "r²SCAN+rVV10 relaxation of a slab in our DFT code, 7 runs (64 to 256 atoms): 80 to 2,243 s each on 16 vCPUs (AMD EPYC, Intel Xeon).", "r²SCAN+rVV10 single point of a slab in our DFT code, 3 runs (256 atoms): 284 to 366 s each on 60 vCPUs (AMD EPYC).", "r²SCAN+rVV10 single point of a slab in our DFT code, 4 runs (64 to 192 atoms): 70 to 193 s each on 16 vCPUs (AMD EPYC)."]}